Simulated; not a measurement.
{"formula": "TiSnSe", "space_group": "P4/nmm", "property": "orbital make-up of the electronic states", "method": {"name": "r²SCAN, with Löwdin's projections of the states", "program": "our DFT code", "known_error": "In our tests on 61 crystals, our DFT code and VASP agreed within 0.05 eV on a centre and 1 point on a share nine times in ten, but another choice of orbitals often changes a share by 10 to 60% of itself, and typically moves a centre by 0.1 eV, or by 0.3 for an early metal's d and 0.7 for a metal's p."}, "notes": ["Our DFT code projects the states on free atoms' orbitals, made orthogonal by Löwdin's method, and our own script averages over energy, so counts and shares are approximate.", "A shell's centre is the mean energy of the middle 80% of its filled states, over all its element's atoms, and its marks are the means around their 10% and 90% points. Its count includes its share of the bonds, so a formally empty shell has one too.", "Energies are from the Fermi level, and states are counted down to −17 eV. A shell may have gaps between its marks, so its centre is a mean and needn't be a level. Weight in a distant band can pull a mark far out, and the centre too.", "Densities of states are of both spins, and are converged to about 5%, except beside narrow peaks and in dips. Those at the Fermi level are averaged over about 0.1 eV, so beside a steep edge they take in its tail.", "The rest of the states lies in shells that aren't named, such as most elements' outer s, or in no orbital, as between the atoms. Most metals' empty p shells aren't projected on, so their neighbours' counts and shares take in part of that weight.", "These states are calculated without spin–orbit coupling, which would split Se 4p and Sn 5p."], "caution": "The crystal's structure or ground state is in some doubt; see the notes after the results.", "structure": {"origin_choice": 2, "cell": {"a": 3.899, "c": 8.027}, "sites": [["Ti", "2c", 0.25, 0.25, 0.2829], ["Sn", "2a", 0.75, 0.25, 0], ["Se", "2c", 0.25, 0.25, 0.6182]], "relaxed_in": "r²SCAN", "starting_structure": "a guess, made by putting other elements into a known structure and scaling its cell"}, "values": {"filled_shells": {"Ti 3d": {"electrons_per_atom": 2.8, "centre_eV": -2.06, "lower_mark_eV": -5.4, "upper_mark_eV": -0.4}, "Sn 5s": {"electrons_per_atom": 1.3, "centre_eV": -8.14, "lower_mark_eV": -11.4, "upper_mark_eV": -3.1}, "Sn 5p": {"electrons_per_atom": 2.8, "centre_eV": null, "lower_mark_eV": null, "upper_mark_eV": -1.1}, "Se 4p": {"electrons_per_atom": 4.6, "centre_eV": -3.74, "lower_mark_eV": -5.6, "upper_mark_eV": -1.7}}, "states_at_the_fermi_level_per_eV_per_atom": 0.37, "mean_states_per_eV_per_atom_in_ranges_from_the_fermi_level": {"−1.5 to 0 eV": 0.51, "−0.3 to 0 eV": 0.31, "0 to 0.3 eV": 0.37, "0 to 1.5 eV": 1.18}, "shares_at_the_fermi_level_percent": {"Ti 3d": 83, "Sn 5p": 8, "Se 4p": 4, "Sn 5s": 2, "the rest": 3}, "states_at_the_fermi_level_per_eV_per_atom_of_its_element": {"Ti 3d": 0.92, "Sn 5s": 0.018, "Sn 5p": 0.086, "Se 4p": 0.047}}, "ground_state": {"method": "r²SCAN", "program": "our DFT code", "energy_above_hull_meV_per_atom": 287, "magnetic_order": "ferromagnetic", "kind_of_order_is_decided_in_this_method": false}, "notes_on_the_results": {"notes": ["Part of Sn 5p lies far down, among the s bands, which pull its lower mark down to −9.3 eV, and can pull its centre too, which comes out at −3.98 eV, so neither is given as a value.", "Within 1.5 eV of the Fermi level the density of states, per eV and atom and averaged over about 0.1 eV, is highest (2.13) at +1.05 eV. Within 1.5 eV of the Fermi level it is lowest (0.26) at −0.40 eV.", "The remaining notes are on the crystal's structure and ground state.", "The magnetic order is undecided, since the lowest states are too close to rank with confidence. DFT often gives a metal weak moments that the real one lacks, so this one's may not be real."]}, "run_times": {"this_property": ["Our DFT code, r²SCAN single point with density of states (6 atoms, 405 k-points, 2,312-point k-mesh for the density of states, spin-polarised): 24 s on 16 vCPUs (AMD EPYC)."]}}